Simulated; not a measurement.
{"formula": "HfNb3(PO4)6", "space_group": "R3", "property": "orbital make-up of the electronic states", "method": {"name": "r²SCAN, with Löwdin's projections of the states", "program": "our DFT code", "known_error": "In our tests on 61 crystals, our DFT code and VASP agreed within 0.05 eV on a centre and 1 point on a share nine times in ten, but another choice of orbitals often changes a share by 10 to 60% of itself, and typically moves a centre by 0.1 eV, or by 0.3 for an early metal's d and 0.7 for a metal's p."}, "notes": ["Our DFT code projects the states on free atoms' orbitals, made orthogonal by Löwdin's method, and our own script averages over energy, so counts and shares are approximate.", "A shell's centre is the mean energy of the middle 80% of its filled states, over all its element's atoms, and its marks are the means around their 10% and 90% points. Its count includes its share of the bonds, so a formally empty shell has one too.", "Energies are from the valence-band top, and states are counted down to −12 eV. A shell may have gaps between its marks, so its centre is a mean and needn't be a level. Weight in a distant band can pull a mark far out, and the centre too.", "The shares of the highest filled and the lowest empty state are means over any states that are degenerate with them. Those within 0.3 eV can differ, since a flatter band nearby can outweigh that state.", "The rest of the states lies in shells that aren't named, such as most elements' outer s, or in no orbital, as between the atoms. Most metals' empty p shells aren't projected on, so their neighbours' counts and shares take in part of that weight.", "These states are calculated without spin–orbit coupling, which would split Hf 5d.", "The remaining notes are on the crystal's structure and ground state.", "r²SCAN can choose the wrong magnetic order, or give one to a crystal that really has none."], "caution": "Some of these results are doubtful; see the notes after them.", "values": {"filled_shells": {"Hf 5d": {"electrons_per_atom": 1.6, "centre_eV": -7.26, "lower_mark_eV": -10.1, "upper_mark_eV": -4.8}, "Nb 4d": {"electrons_per_atom": 2.4, "centre_eV": -7.15, "lower_mark_eV": -10.4, "upper_mark_eV": -2.3}, "P 3p": {"electrons_per_atom": 1.0, "centre_eV": -8.62, "lower_mark_eV": -10.0, "upper_mark_eV": -5.7}, "O 2p": {"electrons_per_atom": 4.9, "centre_eV": -6.25, "lower_mark_eV": -9.6, "upper_mark_eV": -4.0}}, "shares_within_0.3_eV_of_the_valence_band_top_percent": {"Nb 4d": 71, "O 2p": 19, "P 3p": 4, "the rest": 6}, "shares_within_0.3_eV_of_the_conduction_band_bottom_percent": {"Nb 4d": 69, "O 2p": 19, "P 3p": 5, "the rest": 6}, "shares_of_the_highest_filled_state_percent": {"Nb 4d": 71, "O 2p": 20, "P 3p": 3, "the rest": 6}, "shares_of_the_lowest_empty_state_percent": {"Nb 4d": 70, "O 2p": 17, "P 3p": 6, "the rest": 7}, "other_spins_edge_below_the_valence_band_top_eV": 3.56, "other_spins_edge_above_the_conduction_band_bottom_eV": 0.15, "top_and_bottom_have_opposite_spins": false}, "structure": {"cell": {"a": 8.774, "c": 22.265}, "sites": [["Hf", "3a", 0, 0, -0.0001], ["Nb", "3a", 0, 0, 0.2179], ["Nb", "3a", 0, 0, 0.5012], ["Nb", "3a", 0, 0, 0.718], ["P", "9b", 0.0495, 0.3839, 0.776], ["P", "9b", 0.0546, 0.6725, 0.2767], ["O", "9b", 0.0097, 0.8231, 0.5539], ["O", "9b", 0.0253, 0.8305, 0.2674], ["O", "9b", 0.0419, 0.207, 0.0549], ["O", "9b", 0.0408, 0.207, 0.7683], ["O", "9b", 0.1555, 0.472, 0.1196], ["O", "9b", 0.161, 0.7059, 0.6165], ["O", "9b", 0.161, 0.4747, 0.8322], ["O", "9b", 0.1688, 0.7092, 0.3323]], "relaxed_in": "r²SCAN", "starting_structure": "a guess, made by putting other elements into another crystal's structure, and relaxing or resizing it with learned potentials"}, "ground_state": {"method": "r²SCAN", "program": "our DFT code", "energy_above_hull_meV_per_atom": 0, "magnetic_order": "ferromagnetic"}, "notes_on_the_results": {"notes": ["What a shell has below the lowest energy that is counted, as in the 2s bands of N, O and F, is left out, so its count can be short. That limit may run through a band here, so the marks and centres of P 3p may depend on it.", "The remaining notes are on the crystal's structure and ground state.", "Without a U, the gap in r²SCAN of a compound with moments on an open d shell can be several times too narrow."]}, "run_times": {"this_property": ["Our DFT code, r²SCAN single point with density of states (34 atoms, 4×4×4 k-mesh, 8×8×8 k-mesh for the density of states, spin-polarised): 3.2 min on 16 vCPUs (AMD EPYC)."]}}